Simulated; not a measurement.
{"property": "nucleation of a metal on a surface: a small cluster, flat against heaped", "metal": "Ru", "atoms": 3, "substrate": "Rh(111)", "series": ["Ru clusters on Rh(111), by the number of atoms", "Clusters of 3 atoms on Rh(111), by the metal", "Clusters of 3 Ru atoms, by the substrate"], "slab": "The slab was cut from the bulk crystal, and its lowest 32 atoms are held. Its cell has 64 atoms.", "method": "Plane-wave PAW DFT, with a dipole correction, a 3×3 k-mesh and 0.15 eV of Gaussian smearing, from which the energies are extrapolated to none. PBEsol (cutoff 420 eV) chose the structures. r²SCAN+rVV10 (450 eV) and RPBE (420 eV) relaxed those again wherever they give a value, with no wider search. Each of these has its own lattice constant. In the DFT code each final energy had a search for lower electronic states with collinear spins, which doesn't try every magnetic order. There is no spin–orbit, zero-point or thermal term, and no vibrations were calculated. The free atom is in each method's lowest state, which needn't be the real atom's.", "search": "The learned potentials PET-MAD-S v1.6.0 and PET-OMat-S v1.0.0 (with D3) relaxed 200 random, grown and altered starts, and any that split or came within 4.3 Å of its periodic image was dropped. PBEsol at 420 eV on a 2×2 k-mesh shifted off Γ began to relax 10 of their low structures, and went on with 4, of which 3 had the full settings. A potential also chose some of the relaxations' steps, but every structure here ends on DFT's own forces (at most 0.06 eV/Å, or 0.08 in the other relaxed methods).", "definitions": "A cluster is heaped if an atom sits on top of others, or stands over 1.2 Å above one and clearly further from the slab, so an upright one counts. Any other is called flat, and can be tilted, puckered or even three-dimensional. Either may be a saddle. One under which a bond of the slab has parted counts apart, as reacted. Reactions, alloying and defects weren't searched for. But for their difference, the energies are of the lower of flat and heaped, and a positive binding is a gain.", "known_errors": "This method missed our own marks against measurements. In r²SCAN+rVV10, dimers' binding on metals had a median error of 47% (0.09 eV; always guessing the measured median gives 34%), too strong in 6 of 14, with the right sign in 10 of 11 changes over 0.1 eV. Lone atoms' binding, nearly all on metals, had a median error of 26% (0.53 eV; always guessing the measured median gives 15%), too strong in 21 of 26, with the right sign in 48 of 62 changes over 0.1 eV. Whether the flat cluster of six is the lower gave the observed wetting in 50 of 59 pairs, and wrongly said 'wets' in 9 and 'does not wet' in 0, while guessing that metals alone are wetted gets 50. No nitride, silica or passivated face was among these. A search of twice the effort from another seed, on 25 random pairs of this sort, ended over 0.1 eV lower for 8 of 129 structures and as much higher for 1 (by at most 1.2 eV, or 11% of that one's binding against free atoms). It found 6 forms that the first hadn't, and missed 3. With a denser mesh (and a metal one layer thicker) or a wider sheet, the binding per atom of 12 clusters of four against free atoms moved by at most 0.09 eV (2%). Heaped less flat moved by at most 0.11 eV (10% of its mean size), but for one case whose new search missed the lowest heap, by 2.0 eV.", "doubts": ["Some of these results are doubtful; see the notes after them."], "energies_eV": {"heaped less flat, for the whole cluster (positive if flat is lower)": {"PBEsol": 1.83, "r²SCAN+rVV10": 1.77, "RPBE": 1.4}, "binding per atom, against lone adatoms": {"PBEsol": 0.79, "r²SCAN+rVV10": 0.52, "RPBE": 0.6}, "binding of the last atom, against a lone adatom": {"PBEsol": 1.38, "r²SCAN+rVV10": 1.03, "RPBE": 1.08}, "energy per atom over the bulk metal": {"PBEsol": 1.62, "r²SCAN+rVV10": 1.56, "RPBE": 1.39}, "binding per atom, against free atoms": {"PBEsol": 6.14, "r²SCAN+rVV10": 5.11, "RPBE": 4.58}}, "agreement_on_the_sign": {"heaped less flat, for the whole cluster (positive if flat is lower)": "all 3 methods agree", "binding per atom, against lone adatoms": "all 3 methods agree"}, "changes_of_form": ["The methods' values for the flat cluster are of unlike magnetic states, whose atoms' moments sum to 0.0 μB in PBEsol, 5.3 μB in r²SCAN+rVV10 and 1.2 μB in RPBE."], "structures_in_PBEsol": {"surface_cell_ang": [[10.69, 0.0], [5.35, 9.26]], "flat": {"shape": "planar", "raised_atoms": 0, "distances_between_neighbours_ang": [2.43, 2.43, 2.43], "each_atom's_nearest_in_the_slab_ang": ["Rh 2.48, Rh 2.48, Rh 2.55", "Rh 2.48, Rh 2.48, Rh 2.55", "Rh 2.48, Rh 2.48, Rh 2.55"], "heights_over_the_clean_slab's_highest_atom_but_H_ang": [1.97, 1.97, 1.97], "largest_move_of_a_slab_atom_but_H_ang": 0.09, "bader_charge_e": 0.39, "atoms'_Hirshfeld_moments_muB": [0.0, 0.0, 0.0], "moment_of_the_cell_muB": 0.0, "work_function_eV": 4.48, "binding_within_the_cluster_lifted_off_and_frozen_eV": 8.69, "binding_of_that_frozen_cluster_to_the_slab_eV": 9.74, "distance_to_its_periodic_image_ang": 8.3, "atoms_from_its_middle_ang": ["Ru -1.21 0.70 0.00", "Ru 0.00 -1.40 0.00", "Ru 1.21 0.70 0.00"], "nearest_slab_atoms_ang": ["Rh -1.40 -0.81 -1.96", "Rh 0.00 1.62 -1.96", "Rh 1.41 -0.81 -1.96", "Rh -2.70 1.56 -1.88", "Rh 0.00 -3.12 -1.88", "Rh 2.70 1.56 -1.88"]}, "heaped": {"shape": "planar", "raised_atoms": 1, "distances_between_neighbours_ang": [2.21, 2.22], "each_atom's_nearest_in_the_slab_ang": ["Rh 2.40, Rh 2.40, Rh 2.41", "Rh 2.40, Rh 2.40, Rh 2.52", "Rh 3.28"], "heights_over_the_clean_slab's_highest_atom_but_H_ang": [1.78, 1.9, 3.3], "largest_move_of_a_slab_atom_but_H_ang": 0.15, "bader_charge_e": 0.33, "atoms'_Hirshfeld_moments_muB": [0.0, 0.0, 0.0], "moment_of_the_cell_muB": 0.0, "work_function_eV": 4.37, "binding_within_the_cluster_lifted_off_and_frozen_eV": 7.82, "binding_of_that_frozen_cluster_to_the_slab_eV": 8.79, "distance_to_its_periodic_image_ang": 8.0, "atoms_from_its_middle_ang": ["Ru 0.00 1.65 -0.55", "Ru 0.00 -1.68 -0.42", "Ru 0.00 0.03 0.97"], "nearest_slab_atoms_ang": ["Rh -1.45 2.48 -2.27", "Rh 1.45 2.48 -2.27", "Rh -1.45 -2.20 -2.27", "Rh 1.45 -2.20 -2.27", "Rh 0.00 0.00 -2.30", "Rh 0.00 -4.50 -2.30"]}}, "lone_adatom": {"binding_against_the_free_atom_eV": {"PBEsol": 5.36, "r²SCAN+rVV10": 4.59, "RPBE": 3.98}, "in_PBEsol": {"each_atom's_nearest_in_the_slab_ang": ["Rh 2.36, Rh 2.36, Rh 2.37"], "heights_over_the_clean_slab's_highest_atom_but_H_ang": [1.73], "largest_move_of_a_slab_atom_but_H_ang": 0.14, "bader_charge_e": 0.18, "atoms'_Hirshfeld_moments_muB": [1.2], "moment_of_the_cell_muB": 2.0, "work_function_eV": 4.78}}, "free_atom's_unpaired_electrons": {"PBEsol": 4.0, "r²SCAN+rVV10": 4.0, "RPBE": 4.0}, "bulk_metal_cohesive_energy_eV": {"PBEsol": 7.77, "r²SCAN+rVV10": 6.67, "RPBE": 5.98}, "clean_slab_in_PBEsol": {"work_function_eV": 5.29}, "other_runs": "Those of the lone adatom, the clean slab and the other references are in this pair's record of two atoms, and each smaller cluster's in its own.", "notes_on_the_results": {"doubts": ["The clean slab is magnetic in r²SCAN+rVV10, which may be an artefact, and the energies there include whatever of that magnetism the metal quenches."]}, "run_times": ["search for a cluster's structures on the learned potential PET-MAD-S v1.6.0 (67 atoms): 413 s on 8 vCPUs (AMD EPYC).", "search for a cluster's structures on the learned potential PET-OMat-S v1.0.0 (67 atoms): 141 s on 8 vCPUs (AMD EPYC).", "PBEsol points of a first look at a cluster (first steps chosen on PET-MAD-S v1.6.0, corrected to them), in the DFT code, 7 runs (67 atoms): 166 to 360 s each on 8 vCPUs (AMD EPYC, Intel Xeon).", "PBEsol points of a first look at a cluster (first steps chosen on PET-OMat-S v1.0.0, corrected to them), in the DFT code, 3 runs (67 atoms): 182 to 283 s each on 8 vCPUs (AMD EPYC, Intel Xeon).", "PBEsol points that relax a cluster (first steps chosen on PET-OMat-S v1.0.0, corrected to them), in the DFT code (67 atoms): 193 s on 8 vCPUs (AMD EPYC).", "PBEsol points that relax a cluster, with the search for lower states (first steps chosen on PET-OMat-S v1.0.0, corrected to them), in the DFT code, 2 runs (67 atoms): 244 to 807 s each on 16 vCPUs (AMD EPYC).", "PBEsol points that relax a cluster, with the search for lower states (first steps chosen on PET-MAD-S v1.6.0, corrected to them), in the DFT code (67 atoms): 912 s on 16 vCPUs (Intel Xeon).", "r²SCAN+rVV10 points that relax a cluster, with the search for lower states (first steps chosen on PET-OMat-S v1.0.0, corrected to them), in the DFT code (67 atoms): 925 s on 16 vCPUs (Intel Xeon).", "RPBE points that relax a cluster, with the search for lower states (first steps chosen on PET-OMat-S v1.0.0, corrected to them), in the DFT code (67 atoms): 764 s on 16 vCPUs (Intel Xeon).", "PBEsol single points of a cluster lifted off its slab, with the search for lower states, in the DFT code, 2 runs (3 atoms): 51 to 117 s each on 8 vCPUs (AMD EPYC, Intel Xeon).", "r²SCAN+rVV10 points that relax a cluster, with the search for lower states (first steps chosen on PET-MAD-S v1.6.0, corrected to them), in the DFT code (67 atoms): 1,240 s on 16 vCPUs (Intel Xeon).", "RPBE points that relax a cluster, with the search for lower states (first steps chosen on PET-MAD-S v1.6.0, corrected to them), in the DFT code (67 atoms): 639 s on 16 vCPUs (AMD EPYC)."]}